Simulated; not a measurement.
{"material": "P2₁3 ZrOS(110) on Pnma LaGaO₃(100)", "family": "junctions of semiconductors and insulators", "design": {"substrate": "LaGaO3", "film": "ZrOS", "fit": 1}, "method": "One abrupt interface between two stoichiometric slabs in vacuum, at 0 K, with the film strained to the substrate. Indices are on the axes of each space group's standard setting. Each crystal was relaxed beforehand in r²SCAN+rVV10 in VASP. The learned potential PET-MAD ranked its faces and endings, and with D3 chose the arrangement, and but for magnetic metals and some other magnets set the film's thinning and inner displacements and each slab's far face, which DFT holds as they are. r²SCAN+rVV10 in our DFT code (PAW, 480 eV, dipole correction) relaxed up to 6 Å on each side of the interface, and the same atoms of each slab alone, for up to three pairs of endings. The values are those of the pair with the highest work of separation less the cost of its two cuts, which is the potential's less what the bare slabs gain in DFT. Band edges are those of the unstrained bulk crystals in HSE06, plus any spin–orbit shift from r²SCAN in VASP, lined up by the atoms' potentials in each slab's middle, and followed to the interface along any field there.", "check_against_measurements": {"summary": "The valence offsets were compared with published measurements on 103 pairs, whatever face was measured, and the conduction offsets on 40, many of them derived from measured gaps. They were 0.91 and 0.93 eV off (root mean square). Half of the valence offsets were within 0.38 eV, but 19 missed by over 1 eV, and the worst by 3.9 eV. Sorted afterwards, those with a face that is said to be made neutral by a partly filled plane, or with a warning of a field, did no better than predicting no change, and those with a gap of over 6 eV were about 1.2 eV off. The work and the dipole are unchecked. About a fifth of the library was added after this comparison: most of its magnets, ordered alloys and semimetals, every crystal of over 24 atoms, and those with Pr, Nd or a noble gas.", "properties": {"valence offset": {"bar": "missed, with a mean error in a change of 0.92 eV, against a bar of 0.35 and 1.76 for predicting no change", "least_change_taken_as_resolved": "0.95 eV"}, "conduction offset": {"bar": "missed, with a mean error in a change of 0.70 eV, against a bar of 0.35 and 1.42 for predicting no change", "least_change_taken_as_resolved": "0.95 eV"}}}, "warnings": ["Nothing tests how far the two crystals would react in time, or whether this interface could be grown. Other faces, endings or oxygen contents can give very different values."], "caution": "Some of these results are doubtful; see the notes after them.", "substrate": {"formula": "LaGaO3", "space_group": "Pnma", "lattice_lengths_A": [5.491, 7.771, 5.51], "face": "(100)", "cells_in_the_ending": 1, "outer_planes_before_relaxing": "O₂, La₂Ga₂O₂ at 1.2 Å, O₄ at 2.6 Å (the cut goes through a plane of O₄, and leaves it partly filled, with O₂)", "on_the_relaxed_bare_face": "each element's outermost atom lies at a depth of 0.0 Å for O, 0.8 Å for La and 1.0 Å for Ga", "hse06_gap_eV": 5.5, "r2scan_rvv10_gap_without_spin_orbit_coupling_eV": 4.46, "spin_orbit_coupling_included": true, "bare_ionisation_energy_eV": 7.53, "bare_electron_affinity_eV": 2.03}, "film": {"formula": "ZrOS", "space_group": "P2_13", "lattice_lengths_A": [5.708, 5.708, 5.708], "face": "(110)", "cells_in_the_ending": 1, "outer_planes_before_relaxing": "S, ZrOS at 0.7 Å, ZrO at 1.3 Å, ZrO at 2.0 Å", "on_the_relaxed_bare_face": "each element's outermost atom lies at a depth of 0.0 Å for S, 0.8 Å for O and 0.9 Å for Zr", "note": "The lattice lengths are the unstrained crystal's, and the bare levels the strained film's.", "hse06_gap_eV": 3.48, "r2scan_rvv10_gap_without_spin_orbit_coupling_eV": 2.82, "spin_orbit_coupling_included": true, "bare_ionisation_energy_eV": 7.39, "bare_electron_affinity_eV": 3.91}, "fit": "1 cell of ZrOS(110) on 1 of LaGaO₃(100), with [001] along [001], in 42.8 Å² and 130 atoms; the film is strained by −3.5% and −3.7% in the plane and +3.8% along its normal", "values": {"valence_offset_eV": 1.72, "conduction_offset_eV": -0.3, "work_of_separation_J_per_m2": 1.85, "shortest_distance_across_A": 2.08, "interface_dipole_eV": 1.58, "alignment": "straddling (type I), with the lower conduction edge in ZrOS and the higher valence edge in ZrOS"}, "standard_errors": {}, "definitions": {"valence_offset_eV": "The film's valence edge less the substrate's.", "conduction_offset_eV": "The film's conduction edge less the substrate's.", "work_of_separation_J_per_m2": "The energy to part the interface into two relaxed slabs, with the film still strained.", "shortest_distance_across_A": "The shortest distance between an atom of the substrate and one of the film.", "interface_dipole_eV": "How far joining raises the film's levels against the substrate's, from where a common vacuum level puts them."}, "search": ["the learned potential PET-MAD, with D3's dispersion, relaxed 48 placings of 2 pairs of endings, and has a work of separation of 1.92 J/m² for this one", "LaGaO₃ ends, before relaxing and in one cell of its face, in O₂, La₂Ga₂O₂ at 1.2 Å, O₄ at 2.6 Å (the cut goes through a plane of O₄, and leaves it partly filled, with O₂)", "ZrOS ends, before relaxing and in one cell of its face, in S, ZrOS at 0.7 Å, ZrO at 1.3 Å, ZrO at 2.0 Å", "ZrOS is chiral, and the search may have laid it in either hand"], "other_endings": ["in the same DFT with LaGaO₃ ending in O₂, La₂Ga₂O₂ at 1.5 Å, O₄ at 2.9 Å (the cut goes through a plane of O₄, and leaves it partly filled, with O₂), which ranks 0.26 J/m² behind: valence offset +2.10 eV, conduction offset +0.08 eV, dipole +1.83 eV and work of separation 1.61 J/m², with a bare ionisation energy of 7.65 eV for LaGaO₃ and Zr–O nearest across (its joined cell's furthest atom, of O, moved 2.23 Å; less sure, for a rearranged joined cell and the start of a reaction or of mixing)"], "bonding": "shortest distance across 2.08 Å (Zr–O, the film's atom first); contacts within 1.17 times their covalent radii and 0.7 Å of both atoms' shortest: Zr–O 4.7 per nm² at 2.08–2.19 Å, O–La 2.3 per nm² at 2.43 Å, S–La 4.7 per nm² at 2.96–3.18 Å", "structure": {"cell_A": [[5.51, 0.0, 0.0], [0.0, 7.771, 0.0], [0.0, 0.0, 53.76]], "symbols": "O O La O Ga Ga O La O O O O La O Ga Ga O La O O O O La O Ga Ga O La O O O O La O Ga Ga O La O O O O La O Ga Ga O La O O O O La O Ga Ga O La O O O O La O Ga Ga O La O O S Zr O S Zr O O Zr Zr O S S S Zr O S Zr O O Zr Zr O S S S Zr O S Zr O O Zr Zr O S S S Zr O S Zr O O Zr Zr O S S S Zr O S Zr O O Zr Zr O S S", "substrate_atoms": 70, "positions_from_the_learned_potential_A": [[1.03, 3.97, 6.91], [1.03, 7.69, 6.91], [0.16, 1.94, 7.76], [3.16, 5.83, 7.76], [2.61, 7.7, 7.95], [2.61, 3.96, 7.95], [2.6, 1.94, 7.94], [0.06, 5.83, 7.97], [4.29, 3.67, 9.01], [4.29, 0.22, 9.01], [1.59, 4.15, 9.54], [1.59, 7.5, 9.54], [2.84, 1.94, 10.46], [5.15, 5.83, 10.61], [5.51, 7.76, 10.62], [5.51, 3.9, 10.62], [0.35, 1.94, 10.61], [2.75, 5.83, 10.82], [4.01, 3.6, 11.87], [4.01, 0.29, 11.87], [1.23, 4.17, 12.17], [1.23, 7.48, 12.17], [5.48, 1.94, 13.27], [3.14, 5.83, 13.35], [2.76, 0.0, 13.4], [2.76, 3.89, 13.4], [2.37, 1.94, 13.45], [0.03, 5.83, 13.52], [4.28, 3.6, 14.62], [4.28, 0.29, 14.62], [1.52, 4.17, 14.92], [1.52, 7.48, 14.92], [2.78, 1.94, 16.02], [5.13, 5.83, 16.09], [0.0, 0.0, 16.14], [0.0, 3.89, 16.14], [0.38, 1.94, 16.19], [2.73, 5.83, 16.26], [3.99, 3.6, 17.37], [3.99, 0.29, 17.37], [1.23, 4.17, 17.66], [1.23, 7.48, 17.66], [5.48, 1.94, 18.77], [3.14, 5.83, 18.84], [2.76, 0.0, 18.89], [2.76, 3.89, 18.89], [2.37, 1.94, 18.94], [0.03, 5.83, 19.01], [4.3, 3.64, 20.08], [4.31, 0.24, 20.07], [1.54, 4.11, 20.46], [1.54, 7.54, 20.47], [2.77, 1.95, 21.44], [5.21, 5.82, 21.49], [0.01, 7.75, 21.7], [5.51, 3.9, 21.69], [0.33, 1.95, 21.72], [2.82, 5.82, 21.64], [3.9, 3.61, 22.73], [3.9, 0.28, 22.71], [0.98, 4.17, 23.5], [0.96, 7.48, 23.46], [5.39, 1.98, 24.29], [3.12, 5.84, 23.96], [2.71, 0.01, 24.14], [2.7, 3.83, 24.22], [2.27, 1.92, 24.05], [5.24, 5.8, 24.95], [4.04, 3.7, 25.54], [3.97, 0.31, 25.58], [5.22, 3.76, 46.85], [0.11, 1.51, 45.9], [2.45, 4.84, 46.04], [4.58, 7.26, 46.75], [0.9, 5.91, 45.52], [1.63, 0.14, 45.44], [4.0, 1.94, 44.82], [3.6, 4.01, 44.72], [2.79, 0.63, 43.84], [5.12, 5.24, 44.07], [1.35, 2.71, 43.89], [2.32, 5.92, 43.28], [5.08, 0.12, 42.61], [0.03, 5.39, 41.98], [2.34, 0.82, 41.83], [4.09, 3.32, 41.93], [0.83, 2.07, 41.27], [1.32, 4.05, 41.08], [4.08, 5.92, 40.57], [3.58, 0.13, 40.38], [2.8, 4.56, 39.72], [5.1, 1.36, 39.78], [1.33, 6.63, 39.75], [2.3, 2.06, 39.09], [5.05, 4.02, 38.37], [0.05, 1.53, 37.74], [2.35, 4.73, 37.67], [4.09, 7.22, 37.71], [0.83, 5.96, 37.08], [1.32, 0.16, 36.89], [4.08, 2.04, 36.38], [3.58, 4.01, 36.19], [2.8, 0.68, 35.53], [5.1, 5.24, 35.59], [1.33, 2.75, 35.56], [2.3, 5.95, 34.9], [5.05, 0.14, 34.18], [0.05, 5.41, 33.55], [2.35, 0.85, 33.48], [4.09, 3.34, 33.52], [0.83, 2.07, 32.89], [1.32, 4.05, 32.7], [4.08, 5.92, 32.19], [3.58, 0.13, 32.02], [2.8, 4.56, 31.31], [5.11, 1.36, 31.42], [1.33, 6.64, 31.37], [2.32, 2.06, 30.7], [5.05, 4.02, 29.98], [0.09, 1.56, 29.4], [2.37, 4.71, 29.25], [4.05, 7.28, 29.42], [0.8, 5.94, 28.76], [1.24, 0.16, 28.5], [4.25, 2.04, 27.91], [3.62, 4.01, 27.69], [2.93, 0.61, 27.34], [5.0, 5.42, 27.32], [1.44, 2.63, 27.0], [2.16, 6.0, 26.58]], "relaxed_positions_A": [[1.03, 3.97, 6.91], [1.03, 7.69, 6.91], [0.16, 1.94, 7.76], [3.16, 5.83, 7.76], [2.61, 7.7, 7.95], [2.61, 3.96, 7.95], [2.6, 1.94, 7.94], [0.06, 5.83, 7.97], [4.29, 3.67, 9.01], [4.29, 0.22, 9.01], [1.59, 4.15, 9.54], [1.59, 7.5, 9.54], [2.84, 1.94, 10.46], [5.15, 5.83, 10.61], [5.51, 7.76, 10.62], [5.51, 3.9, 10.62], [0.35, 1.94, 10.61], [2.75, 5.83, 10.82], [4.01, 3.6, 11.87], [4.01, 0.29, 11.87], [1.23, 4.17, 12.17], [1.23, 7.48, 12.17], [5.48, 1.94, 13.27], [3.14, 5.83, 13.35], [2.76, 0.0, 13.4], [2.76, 3.89, 13.4], [2.37, 1.94, 13.45], [0.03, 5.83, 13.52], [4.28, 3.6, 14.62], [4.28, 0.29, 14.62], [1.52, 4.17, 14.92], [1.52, 7.48, 14.92], [2.78, 1.94, 16.02], [5.13, 5.83, 16.09], [0.0, 0.0, 16.14], [0.0, 3.89, 16.14], [0.38, 1.94, 16.19], [2.73, 5.83, 16.26], [3.99, 3.6, 17.37], [3.99, 0.29, 17.37], [1.23, 4.17, 17.66], [1.23, 7.48, 17.66], [5.48, 1.94, 18.77], [3.14, 5.83, 18.84], [2.76, 0.0, 18.89], [2.76, 3.89, 18.89], [2.37, 1.94, 18.94], [0.03, 5.83, 19.01], [4.29, 3.64, 20.08], [4.31, 0.25, 20.07], [1.54, 4.12, 20.47], [1.54, 7.53, 20.47], [2.76, 1.94, 21.44], [5.21, 5.82, 21.5], [0.0, 7.75, 21.69], [5.5, 3.9, 21.68], [0.34, 1.95, 21.71], [2.8, 5.82, 21.66], [3.91, 3.61, 22.75], [3.91, 0.28, 22.72], [0.99, 4.18, 23.49], [0.96, 7.48, 23.47], [5.39, 1.97, 24.28], [3.13, 5.85, 23.97], [2.72, 0.01, 24.16], [2.71, 3.82, 24.23], [2.28, 1.92, 24.06], [5.25, 5.79, 24.93], [4.03, 3.7, 25.56], [3.98, 0.32, 25.59], [5.24, 3.77, 46.87], [0.13, 1.51, 45.92], [2.47, 4.85, 46.06], [4.6, 7.27, 46.77], [0.92, 5.92, 45.54], [1.65, 0.14, 45.45], [4.02, 1.95, 44.84], [3.62, 4.02, 44.73], [2.81, 0.64, 43.86], [5.14, 5.25, 44.09], [1.37, 2.72, 43.91], [2.34, 5.93, 43.3], [5.1, 0.13, 42.63], [0.05, 5.39, 42.0], [2.36, 0.83, 41.85], [4.11, 3.32, 41.95], [0.84, 2.08, 41.29], [1.34, 4.05, 41.1], [4.1, 5.93, 40.59], [3.6, 0.14, 40.4], [2.82, 4.57, 39.74], [5.12, 1.36, 39.8], [1.35, 6.64, 39.77], [2.32, 2.07, 39.11], [5.07, 4.03, 38.39], [0.07, 1.53, 37.76], [2.37, 4.74, 37.69], [4.11, 7.23, 37.73], [0.84, 5.97, 37.1], [1.34, 0.17, 36.91], [4.1, 2.05, 36.4], [3.6, 4.02, 36.2], [2.82, 0.68, 35.54], [5.12, 5.25, 35.61], [1.35, 2.76, 35.58], [2.32, 5.96, 34.92], [5.07, 0.15, 34.2], [0.07, 5.42, 33.57], [2.37, 0.85, 33.5], [4.11, 3.35, 33.54], [0.84, 2.08, 32.91], [1.34, 4.05, 32.72], [4.1, 5.93, 32.21], [3.6, 0.13, 32.04], [2.82, 4.57, 31.31], [5.13, 1.36, 31.44], [1.35, 6.64, 31.39], [2.33, 2.07, 30.72], [5.07, 4.03, 30.01], [0.09, 1.56, 29.43], [2.38, 4.72, 29.25], [4.06, 7.27, 29.44], [0.81, 5.95, 28.76], [1.27, 0.18, 28.54], [4.22, 2.05, 27.97], [3.62, 4.02, 27.68], [2.94, 0.63, 27.36], [5.01, 5.42, 27.32], [1.41, 2.62, 26.99], [2.17, 6.04, 26.6]], "largest_force_eV_per_A": 0.011}, "notes_on_the_results": {"warnings": ["LaGaO₃'s bare levels, and so the dipole, are those of its partly filled plane, and may be far from a real surface's. So may the line-up, where the crystals hardly bond.", "In the slab of ZrOS, the elements' potentials have shifted from the bulk's by amounts that differ by 0.29 eV, and their mean places its edges."]}, "run_times": ["structure search with the learned potential PET-MAD and D3 (130 atoms): 471 s on 16 vCPUs (AMD EPYC).", "r²SCAN+rVV10 potentials and edges of a bulk crystal in our DFT code, 2 runs (12 to 20 atoms): 5 to 6 s each on 16 vCPUs (AMD EPYC).", "HSE06 band edges of a bulk crystal in our DFT code (20 atoms): 12 s on 60 vCPUs (AMD EPYC).", "HSE06 band edges of a bulk crystal in our DFT code (12 atoms): 12 s on 16 vCPUs (AMD EPYC).", "r²SCAN+rVV10 relaxation of a slab in our DFT code, 5 runs (60 to 130 atoms): 44 to 512 s each on 16 vCPUs (AMD EPYC, Intel Xeon).", "r²SCAN+rVV10 single point of a slab in our DFT code, 5 runs (60 to 130 atoms): 34 to 322 s each on 16 vCPUs (AMD EPYC, Intel Xeon)."]}